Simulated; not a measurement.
{"material": "amorphous Ge₂₇Sb₁₃Se₃₁.₈S₂₈.₂", "family": "chalcogenide glasses", "design": {"Ge": 27, "As": 0, "Sb": 13, "Si": 0, "Ga": 0, "chalcogens": {"Se": 53, "S": 47}}, "nominal_atomic_percent": {"Ge": 27, "Sb": 13, "Se": 31.8, "S": 28.2}, "method": "One small cell of this glass, which a learned potential quenched from the melt. r²SCAN-D3 in the DFT code relaxed the atoms without spin, in a cell whose volume the potential had set, and HSE06 was run on the result. A gap lies between a cell's highest filled and lowest empty levels at Γ. The gap without tail states leaves about four orbitals per hundred atoms out of each band. The formation energy is from the elements' crystals, with no correction. The quench is many orders of magnitude faster than any real melt's, and the glass has no hydrogen or pores, so a deposited film may be denser or lighter. This composition may crystallise or unmix when it is really melted. In tests r²SCAN-D3 lowered the potential's resting cells by 20 to 75 meV/atom, so the potential's structures are approximate.", "check_against_measurements": "None of these values has been checked against measurements.", "atoms_in_the_cell": {"Ge": 21, "S": 22, "Sb": 10, "Se": 25}, "shows_crystalline_order": false, "formation_energy_ev_per_atom": -0.218, "r2scan_gap_ev": 1.16, "r2scan_gap_without_tail_states_ev": 1.902, "hse06_gap_ev": 1.515, "hse06_gap_without_tail_states_ev": 2.386, "relaxation": {"converged": true, "steps": 37, "energy_change_ev": -3.057, "largest_force_left_ev_per_angstrom": 0.048}, "structure_from_the_learned_potential": {"cubic_cell_side_angstrom": 13.115, "positions_angstrom": {"Ge": [[2.653, 8.134, 10.032], [6.757, 2.281, 12.841], [5.464, 4.311, 7.263], [6.06, 6.792, 4.463], [11.892, 3.626, 2.761], [0.95, 9.435, 12.886], [10.674, 9.626, 6.605], [4.232, 4.183, 1.329], [10.093, 9.185, 11.788], [4.1, 7.373, 13.046], [10.17, 2.147, 0.727], [1.932, 5.245, 8.458], [6.608, 9.684, 12.725], [7.931, 6.286, 12.111], [7.056, 1.144, 7.201], [4.948, 9.893, 3.893], [12.946, 10.057, 3.641], [9.211, 12.103, 8.872], [8.616, 12.365, 12.578], [4.847, 1.835, 9.717], [7.198, 10.873, 6.292]], "S": [[7.029, 3.149, 6.154], [8.529, 1.142, 8.888], [11.933, 11.995, 3.981], [3.925, 1.109, 4.457], [5.719, 6.467, 6.865], [10.189, 11.688, 10.862], [10.24, 13.083, 0.979], [3.201, 9.486, 0.346], [3.031, 2.285, 1.165], [5.063, 10.367, 6.173], [9.636, 5.983, 5.833], [7.469, 10.779, 8.526], [10.665, 8.37, 8.436], [5.592, 3.921, 9.469], [5.834, 0.759, 11.441], [4.043, 7.804, 4.161], [2.235, 7.394, 7.979], [5.002, 0.6, 7.868], [9.672, 3.269, 2.618], [5.57, 4.19, 12.677], [8.849, 2.781, 12.135], [4.358, 6.927, 10.877]], "Sb": [[4.386, 0.41, 2.117], [0.764, 1.721, 7.889], [3.229, 11.665, 11.767], [1.047, 12.996, 4.466], [10.456, 7.148, 2.307], [12.198, 3.931, 10.441], [2.698, 3.222, 4.068], [8.613, 7.128, 7.785], [10.014, 3.918, 7.044], [1.956, 4.241, 10.98]], "Se": [[5.167, 4.329, 3.509], [7.841, 8.477, 10.809], [12.461, 2.793, 0.568], [0.648, 11.557, 11.917], [12.852, 2.607, 4.69], [8.683, 9.323, 5.231], [2.134, 10.69, 3.663], [0.669, 7.683, 11.299], [10.331, 6.438, 12.92], [12.011, 1.454, 9.669], [3.139, 3.88, 6.74], [6.309, 7.49, 0.913], [12.521, 8.598, 5.456], [12.624, 4.886, 7.994], [10.917, 11.911, 7.259], [7.653, 12.968, 5.318], [8.816, 10.116, 0.692], [6.784, 1.417, 1.94], [1.271, 12.431, 7.014], [12.595, 5.853, 2.957], [2.641, 5.927, 1.086], [3.442, 10.324, 9.569], [2.463, 1.739, 10.173], [12.304, 9.163, 1.481], [9.046, 4.957, 9.222]]}}, "structure_relaxed_by_dft": {"cubic_cell_side_angstrom": 13.115, "positions_angstrom": {"Ge": [[2.434, 7.919, 9.992], [6.773, 2.121, 12.63], [5.576, 4.257, 7.113], [6.045, 7.438, 4.832], [11.828, 3.663, 2.85], [0.992, 9.085, 1.088], [11.023, 9.864, 6.921], [4.378, 4.095, 1.124], [10.158, 9.3, 11.567], [4.226, 7.402, 12.974], [10.086, 2.027, 0.915], [1.573, 4.872, 8.622], [6.636, 9.557, 12.339], [8.027, 6.237, 11.975], [7.154, 1.14, 7.022], [4.313, 9.926, 3.653], [12.723, 10.347, 3.925], [9.295, 12.253, 8.888], [8.513, 12.399, 12.638], [4.78, 1.728, 9.469], [7.572, 10.813, 6.195]], "S": [[7.235, 3.167, 6.063], [8.568, 1.266, 8.753], [11.695, 12.293, 4.103], [4.15, 0.643, 4.066], [5.789, 6.43, 7.065], [10.131, 11.825, 10.897], [10.016, 12.988, 1.19], [3.583, 9.503, 0.424], [3.025, 2.308, 0.846], [5.667, 9.705, 5.834], [9.847, 6.069, 5.843], [7.61, 10.869, 8.421], [10.794, 8.527, 8.639], [5.511, 3.826, 9.312], [5.79, 0.688, 11.209], [3.82, 7.823, 4.163], [2.252, 6.975, 8.025], [5.117, 0.514, 7.623], [9.601, 3.345, 2.698], [5.761, 4.133, 12.521], [8.925, 2.637, 12.168], [4.399, 7.059, 10.805]], "Sb": [[4.233, 0.301, 1.652], [0.981, 1.985, 7.949], [2.68, 11.26, 11.882], [0.657, 0.505, 4.212], [10.293, 7.031, 2.331], [11.912, 3.961, 10.759], [3.295, 2.977, 3.997], [8.704, 7.33, 7.686], [10.265, 4.125, 7.245], [1.507, 4.764, 11.32]], "Se": [[5.455, 4.168, 3.22], [7.998, 8.355, 10.585], [12.417, 2.546, 0.813], [0.273, 10.789, 12.572], [12.671, 2.845, 4.932], [9.288, 9.446, 5.287], [1.767, 10.766, 3.025], [0.705, 7.279, 11.477], [10.375, 6.554, 12.925], [12.215, 1.58, 9.773], [3.375, 3.644, 6.451], [6.424, 7.47, 0.745], [12.981, 9.079, 5.879], [12.219, 5.397, 8.589], [11.164, 12.149, 7.473], [7.84, 12.93, 5.193], [8.672, 10.086, 0.52], [6.676, 1.163, 1.654], [1.407, 12.863, 6.561], [12.539, 5.91, 2.921], [2.868, 5.931, 1.108], [2.786, 10.226, 9.546], [2.505, 1.384, 10.004], [11.454, 9.422, 2.108], [8.815, 5.142, 9.161]]}}, "run_times": ["a learned potential's quench at 0.5 K/ps in LAMMPS, 4 melts to a run, 4 runs (400 to 401 atoms): 4,846 to 6,051 s each on 4 vCPUs (AMD EPYC, Intel Xeon).", "a learned potential's quench of 6 small cells in LAMMPS (78 atoms): 240 s on 4 vCPUs (AMD EPYC).", "r²SCAN-D3 relaxation, 6 runs (77 to 78 atoms): 178 to 326 s each on 16 vCPUs (AMD EPYC, Intel Xeon).", "r²SCAN-D3 single point, 6 runs (77 to 78 atoms): 8 to 14 s each on 16 vCPUs (AMD EPYC).", "HSE06 single point, 6 runs (77 to 78 atoms): 32 to 43 s each on 16 vCPUs (AMD EPYC, Intel Xeon)."]}